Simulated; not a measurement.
{"formula": "Ra3Mg2Sb4", "space_group": "C2/m", "property": "Bader charges", "method": {"name": "r²SCAN+rVV10, with Bader's analysis of the density", "program": "our DFT code", "known_error": "In our tests on over 100 crystals, our DFT code's and VASP's mean charges of an element differed by 0.01 e in the median, and by about 0.3 e at most, in perchlorates, where our DFT code's match a calculation with all the electrons."}, "notes": ["Sites are numbered by element in the order of the structure's list, and are given only where an element's atoms differ by 0.05 e or more.", "A Bader charge is not an oxidation state: in a salt it's usually smaller, and in an alloy it also counts how the atoms share the space.", "Our own script averages the atoms' charges, and gives any maximum of the density on a bond between two like atoms of a non-metal or metalloid to those atoms.", "Electrons between the atoms, as in an electride, count as an atom's unless the density has a maximum there.", "The values leave out spin–orbit coupling.", "The remaining notes are on the crystal's structure and ground state.", "Nearly all the compounds of Ra from which the hull is built are copies of like elements' compounds, so a missing competing phase is likelier than usual."], "caution": "The crystal's structure or ground state is in some doubt; see the notes after the results.", "structure": {"cell": {"a": 18.527, "b": 4.926, "c": 7.964, "beta": 112.61}, "sites": [["Ra", "2a", 0, 0, 0], ["Ra", "4i", 0.1409, 0, 0.5704], ["Mg", "4i", 0.3231, 0, 0.0269], ["Sb", "4i", 0.2072, 0, 0.184], ["Sb", "4i", 0.4867, 0, 0.3112]], "relaxed_in": "r²SCAN+rVV10", "starting_structure": "a guess, made by putting other elements into another crystal's structure, with its cell estimated from like compounds, by learned potentials and a fit to DFT's volumes"}, "values": {"mean_charges_e": {"Ra": 1.34, "Mg": 1.51, "Sb": -1.76}, "charges_of_unlike_sites_e": {"Sb1": -2.13, "Sb2": -1.38}, "mean_basin_volumes_Å3": {"Ra": 34.3, "Mg": 8.4, "Sb": 53.9}}, "ground_state": {"method": "r²SCAN+rVV10", "program": "our DFT code", "energy_above_hull_meV_per_atom": 0, "magnetic_order": "none"}, "notes_on_the_results": {"notes": ["The remaining notes are on the crystal's structure and ground state.", "The ground state's bands, in r²SCAN+rVV10, touch or overlap only slightly, and that functional can close a real gap."]}, "run_times": {"this_property": ["Our DFT code, r²SCAN+rVV10 single point with Bader charges (9 atoms, 300 k-points): 30 s on 16 vCPUs (Intel Xeon)."]}}